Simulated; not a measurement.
{"series": "Selective deposition: each precursor on a layer of PhSH [benzenethiol] on bare TiN(100)", "what_changes": "the precursor", "about": "These values are gathered from the members' own records, and the series may have further members that aren't given here. A pair of members is compared in the methods that have both. The methods disagree on it if two put it in opposite orders, each by more than any stated margin, and it's otherwise too close to tell if one is within that margin. Signs are counted likewise. A percentage is null where the mean size is within the margin. Agreement between methods doesn't show that they're right.", "quantities": [{"quantity": "the whole precursor's adsorption energy on the full layer, in eV", "methods_and_checks": ["Plane-wave PAW DFT on slabs in the DFT code. Learned potentials proposed the structures, r²SCAN+rVV10 converged them, and any other method is a single point on those. Energies have no zero-point terms. Each member has the fastest of its searched reactions, by transition-state theory at 250 °C and 10 Pa, so the sort can change along the series. A product can fall back until its by-product leaves, or until a further step uses it up, which is assumed to take a second. An H atom that splits off an arriving molecule on a metal is assumed not to return. The layer is one packing in a small periodic cell, on an ideal slab, and a missing molecule repeats in every cell. A real layer has a range of gaps, and boundaries and dirt, and can spread aside to make room. A co-reactant can also change it, as by hydrolysing a silane's remaining ligands. So these numbers don't say whether a real film grows. No barrier in a layer has been checked against a measurement. Forty cases on layers were searched again, from another seed and with twice the effort. In r²SCAN+rVV10, 76 bound states moved by 0.06 eV on average (5% of the binding), and three were lower by 0.2 to 0.9 eV. 126 reactions' tops moved by 0.15 eV (13% of their mean distance from the gas's level): 12 were lower by 0.2 to 1.3 eV, and 14 higher by 0.2 to 1.0. So the fastest rate at 250 °C moved over a hundredfold on 17 of 75 faces. Both searches share their potentials and their rules for sites, and can miss the same path. These are calculated steps on ideal slabs, and no forecast of whether or where a film grows, even where the methods agree. A rule that we built on such steps called 22 of 50 published cases of selective deposition rightly (44%), where always saying “no selectivity” gets 25."], "members": [{"member": "MoCl₅ [molybdenum pentachloride]", "r²SCAN+rVV10": -3.14, "rev-vdW-DF2": -2.45, "optB88-vdW": -2.78}, {"member": "MoO₂Cl₂ [dichlorodioxomolybdenum]", "rev-vdW-DF2": -1.07, "optB88-vdW": -1.36}, {"member": "Ru(tmm)(CO)₃ [tricarbonyl(trimethylenemethane)ruthenium]", "r²SCAN+rVV10": -0.53, "rev-vdW-DF2": -0.44, "optB88-vdW": -0.66}, {"member": "RuO₄ [ruthenium tetroxide]", "note": "No sound bound state of the whole precursor was found."}]}, {"quantity": "the energy of the fastest reaction's top on the full layer, from the reactants, in eV"}, {"quantity": "the whole precursor's adsorption energy on the layer with one molecule missing, in eV", "methods_and_checks": ["Plane-wave PAW DFT on slabs in the DFT code. Learned potentials proposed the structures, r²SCAN+rVV10 converged them, and any other method is a single point on those. Energies have no zero-point terms. Each member has the fastest of its searched reactions, by transition-state theory at 250 °C and 10 Pa, so the sort can change along the series. A product can fall back until its by-product leaves, or until a further step uses it up, which is assumed to take a second. An H atom that splits off an arriving molecule on a metal is assumed not to return. The layer is one packing in a small periodic cell, on an ideal slab, and a missing molecule repeats in every cell. A real layer has a range of gaps, and boundaries and dirt, and can spread aside to make room. A co-reactant can also change it, as by hydrolysing a silane's remaining ligands. So these numbers don't say whether a real film grows. No barrier in a layer has been checked against a measurement. Forty cases on layers were searched again, from another seed and with twice the effort. In r²SCAN+rVV10, 76 bound states moved by 0.06 eV on average (5% of the binding), and three were lower by 0.2 to 0.9 eV. 126 reactions' tops moved by 0.15 eV (13% of their mean distance from the gas's level): 12 were lower by 0.2 to 1.3 eV, and 14 higher by 0.2 to 1.0. So the fastest rate at 250 °C moved over a hundredfold on 17 of 75 faces. Both searches share their potentials and their rules for sites, and can miss the same path. These are calculated steps on ideal slabs, and no forecast of whether or where a film grows, even where the methods agree. A rule that we built on such steps called 22 of 50 published cases of selective deposition rightly (44%), where always saying “no selectivity” gets 25."], "members": [{"member": "MoCl₅ [molybdenum pentachloride]", "r²SCAN+rVV10": -5.43, "rev-vdW-DF2": -4.8, "optB88-vdW": -4.98}, {"member": "MoO₂Cl₂ [dichlorodioxomolybdenum]", "r²SCAN+rVV10": -4.02, "rev-vdW-DF2": -3.54, "optB88-vdW": -3.72}, {"member": "Ru(tmm)(CO)₃ [tricarbonyl(trimethylenemethane)ruthenium]", "r²SCAN+rVV10": -1.04, "rev-vdW-DF2": -0.87, "optB88-vdW": -1.14}, {"member": "RuO₄ [ruthenium tetroxide]", "note": "No sound bound state of the whole precursor was found, but a pose reacted as DFT relaxed it."}]}, {"quantity": "the energy of the fastest reaction's top on the layer with one molecule missing, from the reactants, in eV"}]}